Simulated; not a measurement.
{"property": "ideal shear strength", "host": "InP", "host_structure": "zinc-blende", "load": "shear on (1 1 1) along [1 1 -2]", "guest": "Mg on 1 of 8 In sites", "cell": "In7MgP8", "series": ["The ideal strength of zinc-blende InP in shear on (1 1 1) along [1 1 -2], with a guest on 1 of 8 In sites", "The ideal strength of zinc-blende InP in shear on (1 1 1) along [1 1 -2], by its share of Mg on In sites"], "definition": "The crystal's (1 1 1) planes, whose normal is z, are sheared evenly towards [1 1 -2], which is x, with its atoms and the other five stresses relaxed. The guests form an ordered, neutral superlattice, whether or not so much would dissolve. Its planes of guests can set the peak, so a random solution's strength may be quite different. The ideal strength is the first peak of the true stress against the engineering strain, along a path that keeps the cell's periodicity and the symmetry that the load leaves. It is an upper bound for a crystal with no defects, and real ones usually fail far below it.", "method": "r²SCAN, PBEsol and RPBE each relaxed the crystal and followed its own path, in VASP 6.6.1 (a patched build), in a cell of 16 atoms with 216 k-points and Gaussian smearing of 0.1 eV. All values are from plane waves to 600 eV and the PAW datasets In_d_GW, Mg and P_h. Stresses were corrected for the basis's Pulay stress. An optimiser of ours relaxed whatever the load's symmetry leaves free, until what was left should change the stress by about 1% or 0.02 GPa, though a point, even the peak, can be some 6% high where the crystal is about to give way. The highest point was then nudged, within that symmetry, and relaxed again more tightly. A fall of under 2% or 0.1 GPa isn't counted as a peak. The peak is the highest calculated point, so its strain can be off by half a step, and its stress can be about 2% low. HSE06 is a single point at r²SCAN's peak, on 8 k-points. Its stress is the slope of its energy along that path, with r²SCAN's change to the finer mesh added, so it only estimates its own peak. The runs had no spin, and at the highest stress a start from parallel moments found no lower state. With no load, the cell was also relaxed from a shake, which found nothing over 0.015 eV lower. It was then relaxed with each unlike bond of the guest pulled open by 1 Å, which found nothing over 0.01 eV lower. The pure host's path, on its own usual k-mesh, was tested near its highest stress, and further back if it was unstable there. The test took the phonons by finite displacements (Phonopy), at the 16 wavevectors of a supercell of 32 atoms with 48 k-points, and long waves in every direction from the elastic constants under that stress. It misses instabilities at other wavevectors, and any that has healed by that strain. Wavevectors are in the conventional cell's reciprocal vectors. Gaps are those on the k-mesh. There is no spin–orbit coupling, zero-point motion or temperature.", "known_errors": "Values of this sort haven't been checked against measurements. In a sample of cases, a finer k-mesh with less smearing moved most peaks by under 1%, but several metals' by up to 7%. Where a curve pauses, the mesh can also decide whether that pause counts as the first peak, and so change the value severalfold. Single points in a second code, our DFT code, on the same structures gave most peak stresses within 2%, and all over 1 GPa within 6%. Where PBEsol's peak was estimated in the same way as HSE06's, as a test, it missed that functional's own by 1% at the median, but by over 10% in a few cases. With free carriers the first slope is less certain than the peak. On the finer mesh with less smearing it rose by 6% with B in Si, though it didn't move with Si in AlN.", "peak_stress_GPa": {"r2SCAN": 3.97, "PBEsol": 3.22, "RPBE": 3.73, "HSE06": 4.2}, "agreement": "The methods span 0.98 GPa, or 26% of their mean size.", "strain_at_the_peak_percent": {"r2SCAN": 38.5, "PBEsol": 31.5, "RPBE": 36.8}, "how_the_path_ends": {"r2SCAN, PBEsol and RPBE": "The stress passes through a smooth peak."}, "earlier_instability": "Whether a distortion that the path forbids sets in earlier wasn't tested. In r²SCAN, in the pure host, no tested phonon or long wave is clearly unstable at a strain of 31.5%, where the stress is 96% of its highest.", "pure_host_peak_stress_on_the_same_k_points_GPa": {"r2SCAN": 4.76, "PBEsol": 3.98, "RPBE": 4.41}, "change_from_the_pure_host_percent": {"r2SCAN": -16.5, "PBEsol": -19.0, "RPBE": -15.5}, "agreement_on_the_change": "The methods agree on the sign. They span 3.5 percentage points, or 21% of their mean size.", "unstrained_crystal": {"space_group": "F-43m (216)", "conventional_cell_to_which_the_indices_refer_as_a_mean_over_the_supercell": {"r2SCAN": {"a_ang": 5.891}, "PBEsol": {"a_ang": 5.865}, "RPBE": {"a_ang": 6.0}}, "volume_that_the_guest_adds_good_to_about_1_r2SCAN_ang3": -3.2, "structure_r2SCAN": {"cell_ang": [[-2.405, 4.166, 6.802], [-2.405, -4.166, 6.802], [4.81, 0.0, 6.802]], "atoms_ang": ["P 0.000 0.000 2.517", "In 2.370 0.000 3.426", "P 2.437 0.000 5.963", "In -1.185 -2.053 3.426", "P -1.219 -2.111 5.963", "In 1.185 -2.053 6.778", "P 1.207 -2.091 9.350", "In -1.185 2.053 3.426", "P -1.219 2.111 5.963", "In 1.185 2.053 6.778", "P 1.207 2.091 9.350", "In -2.370 0.000 6.778", "P -2.415 0.000 9.350", "In 0.000 0.000 10.203", "P 0.000 0.000 12.764", "Mg 0.000 0.000 0.000"]}}, "path_r2SCAN": {"columns": ["strain_percent", "stress_GPa", "energy_meV_per_atom", "volume_change_percent", "strain_along_z_percent", "the_In–P_bond_that_stretches_most_ang", "gap_eV"], "rows": ["0.0 | 0.0 | 0.0 | 0.0 | 0.0 | 2.572 | 0.0", "1.4 | 0.26 | 0.3 | 0.0 | 0.0 | 2.573 | 0.0", "3.5 | 0.64 | 1.8 | 0.0 | 0.0 | 2.575 | 0.0", "7.0 | 1.23 | 7.1 | -0.2 | -0.1 | 2.579 | 0.0", "10.5 | 1.79 | 15.7 | -0.4 | -0.2 | 2.584 | 0.0", "14.0 | 2.29 | 27.5 | -0.7 | -0.4 | 2.589 | 0.0", "17.5 | 2.71 | 41.9 | -1.1 | -0.6 | 2.595 | 0.0", "21.0 | 3.06 | 58.8 | -1.6 | -0.8 | 2.603 | 0.0", "24.5 | 3.36 | 77.7 | -2.2 | -1.1 | 2.611 | 0.0", "28.0 | 3.61 | 98.1 | -2.9 | -1.4 | 2.622 | 0.0", "31.5 | 3.8 | 119.8 | -3.7 | -1.7 | 2.634 | 0.0", "35.0 | 3.94 | 142.4 | -4.6 | -2.0 | 2.648 | 0.0", "36.8 | 3.95 | 153.9 | -5.2 | -2.2 | 2.66 | 0.0", "38.5 | 3.97 | 165.3 | -5.7 | -2.3 | 2.674 | 0.0", "40.2 | 3.91 | 176.3 | -6.4 | -2.4 | 2.695 | 0.0", "42.0 | 3.8 | 186.8 | -7.1 | -2.5 | 2.725 | 0.0"]}, "path_PBEsol_strain_percent_and_stress_GPa": "0.0 0.0; 1.4 0.24; 3.5 0.59; 7.0 1.14; 10.5 1.65; 14.0 2.1; 17.5 2.47; 21.0 2.77; 24.5 3.0; 28.0 3.17; 31.5 3.22; 33.2 3.17; 35.0 2.94", "path_RPBE_strain_percent_and_stress_GPa": "0.0 0.0; 1.4 0.24; 3.5 0.6; 7.0 1.17; 10.5 1.7; 14.0 2.17; 17.5 2.58; 21.0 2.92; 24.5 3.2; 28.0 3.44; 31.5 3.61; 35.0 3.71; 36.8 3.73; 38.5 3.71; 40.2 3.64; 42.0 3.51", "at_the_highest_stress_r2SCAN": {"space_group": "Cm (8)", "stresses_xx_yy_zz_yz_xz_xy_GPa_tension_positive": [0.01, 0.0, 0.02, 0.0, 3.97, 0.0], "bonds_in_the_cell_with_their_lengths_unstrained_and_here_ang": ["6 In–P: 2.57 to 2.67", "2 Mg–P: 2.52 to 2.60", "4 In–P: 2.54 to 2.60", "2 In–P: 2.56 to 2.60", "4 In–P: 2.54 to 2.55", "2 In–P: 2.57 to 2.58", "2 In–P: 2.54 to 2.54", "2 Mg–P: 2.52 to 2.52", "2 In–P: 2.56 to 2.56", "4 In–P: 2.57 to 2.55", "2 In–P: 2.54 to 2.49"], "structure": {"cell_ang": [[0.417, 4.391, 6.643], [0.417, -4.391, 6.643], [7.023, 0.0, 6.643]], "atoms_ang": ["P 1.117 0.000 2.478", "In 3.525 0.000 3.310", "P 4.501 0.000 5.664", "In 0.254 -2.187 3.450", "P 1.099 -2.269 5.907", "In 3.599 -2.187 6.608", "P 4.851 -2.185 8.969", "In 0.254 2.187 3.450", "P 1.099 2.269 5.907", "In 3.599 2.187 6.608", "P 4.851 2.185 8.969", "In 0.400 0.000 6.668", "P 1.487 0.000 9.109", "In 3.950 0.000 9.945", "P 4.928 0.000 12.356", "Mg -0.232 0.000 0.258"]}}, "gaps_there_on_HSE06's_mesh_eV": {"HSE06": 0.0, "r2SCAN": 0.0}, "run_times": ["r²SCAN relaxation of the crystal, in VASP, 2 runs (2 atoms): 41 to 186 s each on 16 vCPUs (AMD EPYC, Intel Xeon).", "r²SCAN relaxations of the crystal with its guest, in VASP (16 atoms): 1,197 s on 32 vCPUs (Intel Xeon).", "r²SCAN relaxation of the crystal, in VASP (16 atoms): 7,213 s on 32 vCPUs (AMD EPYC).", "r²SCAN relaxations along the path, in VASP, 11 runs (16 atoms): 988 to 3,339 s each on 32 vCPUs (AMD EPYC, Intel Xeon).", "r²SCAN relaxations along the path, in VASP, 7 runs (2 atoms): 278 to 1,731 s each on 16 vCPUs (AMD EPYC, Intel Xeon).", "r²SCAN phonons and stiffness of the unstrained crystal, in VASP (32 atoms): 2,566 s on 32 vCPUs (AMD EPYC).", "r²SCAN phonons and stiffness of the strained crystal, in VASP (32 atoms): 9,819 s on 32 vCPUs (Intel Xeon).", "r²SCAN single point at the peak, and a trial of moments, in VASP (16 atoms): 1,097 s on 32 vCPUs (AMD EPYC).", "HSE06 single point at the peak, in VASP (16 atoms): 2,598 s on 32 vCPUs (AMD EPYC).", "r²SCAN single point at the peak, in VASP (16 atoms): 119 s on 32 vCPUs (Intel Xeon).", "PBEsol relaxation of the crystal, in VASP (16 atoms): 200 s on 32 vCPUs (AMD EPYC).", "PBEsol relaxations along the path, in VASP, 4 runs (16 atoms): 1,267 to 1,604 s each on 32 vCPUs (AMD EPYC).", "PBEsol relaxation of the crystal, in VASP (2 atoms): 33 s on 16 vCPUs (AMD EPYC).", "PBEsol relaxations along the path, in VASP (2 atoms): 707 s on 16 vCPUs (AMD EPYC).", "RPBE relaxation of the crystal, in VASP (16 atoms): 273 s on 32 vCPUs (AMD EPYC).", "RPBE relaxations along the path, in VASP, 5 runs (16 atoms): 658 to 1,760 s each on 32 vCPUs (AMD EPYC, Intel Xeon).", "RPBE relaxation of the crystal, in VASP (2 atoms): 25 s on 16 vCPUs (Intel Xeon).", "RPBE relaxations along the path, in VASP (2 atoms): 771 s on 16 vCPUs (AMD EPYC)."]}